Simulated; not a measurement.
{"material": "amorphous Si₈₀Al₂₀ oxynitride with 7% N", "family": "silicate, aluminate and oxynitride glasses", "design": {"Al": 20, "Mg": 0, "Sr": 0, "La": 0, "Y": 0, "Sc": 0, "Ta": 0, "Ti": 0, "nitrogen": 7}, "nominal_atomic_percent": {"Si": 28.21, "Al": 7.05, "O": 60.2, "N": 4.53}, "method": "One small cell of this glass, which a learned potential quenched from the melt. r²SCAN in the DFT code relaxed the atoms without spin, in a cell whose volume the potential had set, and HSE06 was run on the result. A gap lies between a cell's highest filled and lowest empty levels at Γ, so tail and defect states count. The formation energy is from the elements' crystals and O₂ and N₂ molecules, with no correction. The quench is many orders of magnitude faster than any real melt's, and the glass has no hydrogen or pores, so a deposited film may be denser or lighter. This composition may crystallise, unmix or lose nitrogen when it is really melted.", "check_against_measurements": "None of these values has been checked against measurements.", "atoms_in_the_cell": {"Al": 6, "N": 4, "O": 49, "Si": 23}, "shows_crystalline_order": false, "formation_energy_ev_per_atom": -2.779, "r2scan_gap_ev": 4.608, "hse06_gap_ev": 5.568, "relaxation": {"converged": true, "steps": 5, "energy_change_ev": -0.079, "largest_force_left_ev_per_angstrom": 0.033}, "structure_from_the_learned_potential": {"cubic_cell_side_angstrom": 10.53, "positions_angstrom": {"Al": [[7.151, 10.219, 7.649], [8.403, 8.855, 0.701], [4.924, 3.084, 2.694], [5.385, 6.134, 6.832], [6.662, 4.814, 4.854], [3.056, 7.606, 0.259]], "N": [[3.696, 5.238, 6.713], [5.977, 4.486, 3.163], [7.073, 10.137, 1.223], [9.979, 2.393, 4.224]], "O": [[5.63, 9.842, 3.6], [8.853, 7.936, 4.624], [4.338, 10.364, 0.221], [6.722, 6.548, 5.611], [1.822, 2.169, 2.088], [10.033, 5.131, 3.059], [10.428, 5.893, 0.58], [3.568, 0.151, 8.197], [5.773, 1.632, 2.33], [8.303, 3.345, 2.297], [2.078, 9.247, 9.945], [5.873, 7.016, 8.205], [6.28, 9.594, 9.192], [8.305, 4.365, 4.827], [9.368, 7.779, 2.107], [9.121, 6.614, 6.898], [9.654, 0.155, 5.743], [4.021, 3.073, 0.815], [1.378, 4.031, 5.59], [7.925, 5.784, 1.603], [2.681, 7.437, 1.926], [5.933, 0.731, 7.069], [0.245, 5.27, 8.62], [1.71, 1.502, 4.841], [1.518, 3.854, 0.038], [1.232, 6.467, 6.479], [9.887, 9.381, 10.455], [2.563, 5.972, 4.267], [3.168, 0.204, 3.151], [4.818, 3.71, 8.818], [7.481, 7.687, 10.312], [8.517, 0.685, 8.03], [7.806, 0.735, 3.779], [9.978, 10.071, 3.311], [0.888, 7.913, 3.78], [7.531, 8.781, 6.779], [2.266, 6.321, 9.978], [3.517, 8.353, 4.225], [3.643, 2.815, 3.764], [3.951, 10.452, 5.629], [2.318, 1.404, 10.147], [5.968, 1.621, 9.985], [6.372, 4.013, 0.487], [4.729, 7.758, 10.397], [5.935, 4.311, 6.455], [0.461, 10.419, 8.191], [0.122, 2.153, 6.932], [0.281, 7.865, 8.494], [3.911, 2.366, 6.764]], "Si": [[2.258, 5.406, 5.775], [1.021, 5.332, 10.062], [6.61, 0.323, 2.745], [4.503, 3.799, 7.182], [5.954, 0.078, 0.008], [0.441, 9.231, 9.298], [9.353, 0.756, 4.246], [7.108, 4.416, 1.9], [2.422, 7.402, 3.499], [4.359, 0.79, 6.906], [5.324, 3.091, 10.221], [3.099, 0.056, 9.723], [9.945, 8.469, 3.555], [9.481, 6.082, 1.842], [0.071, 6.535, 7.597], [0.674, 2.596, 5.46], [9.92, 0.725, 7.268], [9.185, 3.787, 3.623], [6.083, 7.856, 9.553], [8.081, 7.506, 6.001], [4.102, 9.838, 4.147], [2.366, 2.647, 0.648], [2.562, 1.675, 3.481]]}}, "structure_relaxed_by_dft": {"cubic_cell_side_angstrom": 10.53, "positions_angstrom": {"Al": [[7.162, 10.236, 7.653], [8.401, 8.861, 0.688], [4.924, 3.092, 2.712], [5.4, 6.129, 6.838], [6.692, 4.816, 4.851], [3.067, 7.574, 0.278]], "N": [[3.692, 5.233, 6.699], [5.988, 4.477, 3.172], [7.064, 10.133, 1.229], [9.957, 2.394, 4.247]], "O": [[5.626, 9.862, 3.61], [8.859, 7.931, 4.641], [4.316, 10.363, 0.24], [6.715, 6.554, 5.608], [1.824, 2.177, 2.082], [10.075, 5.106, 3.016], [10.445, 5.932, 0.56], [3.589, 0.149, 8.206], [5.763, 1.638, 2.32], [8.311, 3.339, 2.301], [2.074, 9.246, 9.939], [5.852, 7.04, 8.2], [6.273, 9.604, 9.202], [8.345, 4.429, 4.797], [9.378, 7.768, 2.115], [9.103, 6.618, 6.918], [9.62, 0.162, 5.741], [4.013, 3.076, 0.811], [1.38, 4.021, 5.581], [7.935, 5.769, 1.611], [2.652, 7.428, 1.939], [5.944, 0.738, 7.05], [0.245, 5.249, 8.614], [1.701, 1.49, 4.821], [1.51, 3.864, 0.03], [1.199, 6.454, 6.472], [9.881, 9.379, 10.435], [2.553, 5.987, 4.283], [3.17, 0.2, 3.139], [4.826, 3.714, 8.815], [7.498, 7.691, 10.285], [8.545, 0.667, 8.055], [7.778, 0.762, 3.785], [9.934, 10.068, 3.301], [0.895, 7.954, 3.816], [7.546, 8.796, 6.781], [2.282, 6.312, 9.957], [3.531, 8.349, 4.237], [3.647, 2.799, 3.776], [3.937, 10.466, 5.626], [2.317, 1.416, 10.124], [5.942, 1.615, 9.984], [6.377, 3.994, 0.497], [4.743, 7.753, 10.43], [5.95, 4.322, 6.477], [0.475, 10.384, 8.155], [0.15, 2.133, 6.936], [0.28, 7.834, 8.51], [3.922, 2.362, 6.759]], "Si": [[2.239, 5.404, 5.78], [1.022, 5.341, 10.049], [6.597, 0.337, 2.744], [4.509, 3.794, 7.18], [5.933, 0.078, 0.018], [0.443, 9.219, 9.283], [9.325, 0.76, 4.247], [7.115, 4.401, 1.906], [2.414, 7.414, 3.517], [4.369, 0.789, 6.912], [5.32, 3.091, 10.221], [3.091, 0.056, 9.727], [9.94, 8.467, 3.564], [9.499, 6.07, 1.832], [0.049, 6.518, 7.602], [0.679, 2.58, 5.461], [9.931, 0.717, 7.265], [9.201, 3.791, 3.603], [6.08, 7.866, 9.555], [8.075, 7.511, 6.015], [4.099, 9.85, 4.146], [2.36, 2.653, 0.636], [2.565, 1.667, 3.468]]}}, "run_times": ["a learned potential's quench at 7 K/ps in LAMMPS, 4 melts to a run, 4 runs (397 to 400 atoms): 3,677 to 3,859 s each on 4 vCPUs (AMD EPYC).", "a learned potential's quench of 6 small cells in LAMMPS (82 atoms): 475 s on 4 vCPUs (AMD EPYC).", "r²SCAN relaxation, 6 runs (77 to 82 atoms): 20 to 56 s each on 16 vCPUs (AMD EPYC, Intel Xeon).", "r²SCAN single point, 6 runs (77 to 82 atoms): 6 to 14 s each on 16 vCPUs (AMD EPYC, Intel Xeon).", "HSE06 single point, 6 runs (77 to 82 atoms): 13 to 30 s each on 16 vCPUs (AMD EPYC, Intel Xeon)."]}